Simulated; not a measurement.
{"material": "Cmcm HfSi₂(021) on R-3m RbSmS₂(0001)", "family": "metals on semiconductors and insulators", "design": {"substrate": "RbSmS2", "film": "HfSi2", "fit": 1}, "method": "One abrupt interface between two stoichiometric slabs in vacuum, at 0 K, with the film strained to the substrate. Indices are on the axes of each space group's standard setting. Each crystal was relaxed beforehand in r²SCAN+rVV10 in VASP. The learned potential PET-MAD ranked its faces and endings, and with D3 chose the arrangement, and but for magnetic metals and some other magnets set the film's thinning and inner displacements and each slab's far face, which DFT holds as they are. r²SCAN+rVV10 in our DFT code (PAW, 480 eV, dipole correction) relaxed up to 6 Å on each side of the interface, and the same atoms of each slab alone, for up to three pairs of endings. The values are those of the pair with the highest work of separation less the cost of its two cuts, which is the potential's less what the bare slabs gain in DFT. Band edges are those of the unstrained bulk crystals in HSE06, plus any spin–orbit shift from r²SCAN in VASP, lined up by the atoms' potentials in each slab's middle, and followed to the interface along any field there.", "check_against_measurements": {"summary": "The barriers were compared with published measurements on 249 pairs, whatever face was measured and with a pair's two barriers related by its measured gap, and were 0.45 eV off for electrons and 0.53 for holes (root mean square), with the largest misses on wide gaps. Their differences between two substrates under one metal beat predicting none, though for electrons only narrowly without the gaps of over 5 eV, but those between two metals on one substrate didn't: they were 0.44 eV off against 0.38, though 70% of those measured at 0.2 eV or more had the right sign. The works were compared with those of 62 pairs, mostly from liquid drops on ceramics or glass and then raised by 28% (the median by which the solid metals' calculated surface energies exceed their liquids' measured surface tensions), and were 0.76 J/m² too high on average, most of all on nitrides, SiC and diamond, and their differences were worse than predicting none (1.04 against 0.54 J/m²). The dipole is unchecked. Where two metals' barriers were calculated to differ by 0.65 eV or more, the measured difference was typically a third of that, so a ranking of metals is the calculation's, and may not hold in real contacts. The 25 electron barriers that were calculated at 0.6 eV or less, with 1.5 eV or more for holes, were 0.5 eV too low on average. About a fifth of the library was added after this comparison: most of its magnets, ordered alloys and semimetals, every crystal of over 24 atoms, and those with Pr, Nd or a noble gas. Eleven electron barriers with those metals, seven of them Cr's, were then 0.77 eV off, or 0.43 without Cr on BN, which was 2.2 eV too low. Three more were stopped unfinished.", "properties": {"electron barrier": {"bar": "missed, with an error in a change of substrate of 0.63 eV, against a bar of 0.40 and 1.31 for predicting no change", "least_change_taken_as_resolved": "0.65 eV"}, "hole barrier": {"bar": "missed, with an error in a change of substrate of 0.80 eV, against a bar of 0.40 and 1.71 for predicting no change", "least_change_taken_as_resolved": "0.8 eV"}}, "failed": {"a barrier's change between two metals on one substrate": "an error of 0.44 eV, against a bar of 0.40 and 0.38 for predicting no change", "work of separation": "an error in a change of 1.04 J/m², against a bar of 0.45 and 0.54 for predicting no change"}}, "known_limit": "Against measurements of liquid metals on crystals with a gap, this method's works of separation did worse than predicting no change. They are those of ideal, clean faces, and can be many times the measured ones, above all on diamond, SiC and nitrides. Where our DFT code holds a lanthanide's 4f shell in the core, it uses pslibrary's PAW files with an added f projector. That projector was set by agreement with VASP, so a repeat in VASP isn't wholly independent.", "warnings": ["The 4f electrons of Sm are held in the core, as for a trivalent atom, by pslibrary's PAW files with an added f projector that was set by agreement with VASP.", "Nothing tests how far the two crystals would react in time, or whether this interface could be grown. Other faces, endings or oxygen contents can give very different values."], "caution": "Some of these results are doubtful; see the notes after them.", "substrate": {"formula": "RbSmS2", "space_group": "R-3m", "lattice_lengths_A": [4.138, 4.138, 22.897], "face": "(0001)", "cells_in_the_ending": 2, "outer_planes_before_relaxing": "Rb, S₂ at 2.3 Å", "on_the_relaxed_bare_face": "each element's outermost atom lies at a depth of 0.0 Å for Rb, 2.0 Å for S and 3.5 Å for Sm", "hse06_gap_eV": 3.09, "r2scan_rvv10_gap_without_spin_orbit_coupling_eV": 2.55, "spin_orbit_coupling_included": true, "bare_ionisation_energy_eV": 2.3, "bare_electron_affinity_eV": -0.79}, "film": {"formula": "HfSi2", "space_group": "Cmcm", "lattice_lengths_A": [3.649, 14.542, 3.638], "face": "(021)", "cells_in_the_ending": 1, "outer_planes_before_relaxing": "Si, Si at 0.3 Å, Hf₂ at 1.2 Å, Si at 2.0 Å", "on_the_relaxed_bare_face": "each element's outermost atom lies at a depth of 0.0 Å for Si and 1.1 Å for Hf", "note": "The lattice lengths are the unstrained crystal's, and the bare levels the strained film's.", "bare_work_function_eV": 4.9}, "fit": "3 cells of HfSi₂(021) on 6 of RbSmS₂(0001), with [11-2] along [1-210], in 89.0 Å² and 144 atoms; the film is strained by +1.6% and −1.6% in the plane and +0.2% along its normal", "values": {"electron_barrier_eV": 2.84, "hole_barrier_eV": 0.25, "work_of_separation_J_per_m2": 0.31, "shortest_distance_across_A": 3.33, "interface_dipole_eV": 2.84}, "standard_errors": {"electron_barrier_eV": 0.2, "hole_barrier_eV": 0.2, "interface_dipole_eV": 0.2}, "definitions": {"electron_barrier_eV": "The substrate's conduction edge less the Fermi level.", "hole_barrier_eV": "The Fermi level less the substrate's valence edge.", "work_of_separation_J_per_m2": "The energy to part the interface into two relaxed slabs, with the film still strained.", "shortest_distance_across_A": "The shortest distance between an atom of the substrate and one of the film.", "interface_dipole_eV": "How far joining raises the film's levels against the substrate's, from where a common vacuum level puts them.", "standard_errors": "Rough allowances for tied endings, a field in a slab, charge in r²SCAN's bands or a semimetal's gap on the k-mesh. They aren't statistical, and leave out the method's own error."}, "search": ["the learned potential PET-MAD, with D3's dispersion, relaxed 32 placings, and has a work of separation of 0.47 J/m² for this one", "RbSmS₂(0001) is made neutral by a partly filled outer plane, and ends, before relaxing and in 2 cells of its face, in Rb, S₂ at 2.3 Å", "HfSi₂ ends, before relaxing and in one cell of its face, in Si, Si at 0.3 Å, Hf₂ at 1.2 Å, Si at 2.0 Å", "the potential has no spin, and was given Y in place of Sm"], "other_endings": [], "bonding": "shortest distance across 3.33 Å (Si–Rb, the film's atom first); contacts within 1.17 times their covalent radii and 0.7 Å of both atoms' shortest: Si–Rb 4.5 per nm² at 3.33–3.83 Å, Hf–Rb 1.1 per nm² at 4.05 Å", "structure": {"cell_A": [[-8.277, 0.0, 0.0], [-2.069, -10.752, 0.0], [0.0, 0.0, 50.4]], "symbols": "Rb S S Sm Sm S S Rb Rb S S Sm Sm S S Rb Rb S S Sm Sm S S Rb Rb S S Sm Sm S S Rb Rb S S Sm Sm S S Rb Rb S S Sm Sm S S Rb Rb S S Sm Sm S S Rb Rb S S Sm Sm S S Rb Rb S S Sm Sm S S Rb Si Si Hf Hf Si Si Si Si Hf Hf Si Si Si Si Hf Hf Si Si Si Si Hf Hf Si Si Si Si Hf Hf Si Si Si Si Hf Hf Si Si Si Si Hf Hf Si Si Si Si Hf Hf Si Si Si Si Hf Hf Si Si Si Si Hf Hf Si Si Si Si Hf Hf Si Si Si Si Hf Hf Si Si", "substrate_atoms": 72, "positions_from_the_learned_potential_A": [[-8.31, -7.19, 6.69], [-2.06, -8.36, 8.75], [-8.29, -4.79, 8.71], [-6.19, -5.97, 10.13], [-2.1, -5.99, 10.19], [-8.26, -7.16, 11.61], [-4.16, -7.18, 11.61], [-8.28, -4.78, 13.9], [-2.07, -8.36, 13.9], [-2.07, -5.97, 16.21], [-6.21, -5.97, 16.21], [-4.14, -7.17, 17.72], [-8.28, -7.17, 17.72], [-8.28, -4.78, 19.23], [-2.07, -8.36, 19.23], [-6.21, -5.97, 21.54], [-2.07, -5.97, 21.54], [-8.3, -7.17, 23.75], [-6.19, -3.57, 23.76], [-2.09, -8.38, 25.27], [-8.26, -4.77, 25.24], [-6.21, -5.98, 26.6], [-2.05, -5.96, 26.66], [-8.22, -7.22, 28.69], [-4.17, -0.02, 6.69], [-6.2, -1.19, 8.75], [-6.23, -8.37, 8.71], [-4.12, -9.55, 10.13], [-8.3, -9.57, 10.19], [-6.19, -10.74, 11.61], [-0.02, -0.01, 11.61], [-6.21, -8.36, 13.9], [-6.21, -1.19, 13.9], [-8.28, -9.56, 16.21], [-4.14, -9.56, 16.21], [-8.28, -0.0, 17.72], [-4.14, -0.0, 17.72], [-6.21, -8.36, 19.23], [-6.21, -1.19, 19.23], [-4.14, -9.56, 21.54], [-8.28, -9.56, 21.54], [-4.15, -0.02, 23.74], [-4.12, -7.15, 23.75], [-6.23, -1.22, 25.29], [-6.18, -8.36, 25.2], [-4.15, -9.56, 26.61], [-8.26, -9.56, 26.63], [-6.17, -10.64, 28.83], [-2.1, -3.6, 6.69], [-4.13, -4.77, 8.75], [-2.09, -1.2, 8.71], [-8.26, -2.38, 10.13], [-4.16, -2.4, 10.19], [-2.06, -3.57, 11.61], [-6.23, -3.59, 11.61], [-2.07, -1.19, 13.9], [-4.14, -4.78, 13.9], [-4.14, -2.39, 16.21], [-8.28, -2.39, 16.21], [-6.21, -3.58, 17.72], [-2.07, -3.58, 17.72], [-2.07, -1.19, 19.23], [-4.14, -4.78, 19.23], [-8.28, -2.39, 21.54], [-4.14, -2.39, 21.54], [-2.09, -3.59, 23.76], [-10.33, -10.75, 23.76], [-4.15, -4.78, 25.29], [-2.05, -1.19, 25.24], [-8.3, -2.4, 26.64], [-4.12, -2.36, 26.67], [-2.1, -3.59, 28.88], [-4.49, -1.0, 43.71], [-0.82, -1.88, 43.27], [-6.53, -2.42, 42.6], [-3.14, -3.19, 42.42], [-8.76, -3.81, 41.77], [-4.67, -0.96, 41.38], [-2.52, -1.47, 40.46], [-7.54, -2.19, 40.04], [-4.92, -2.78, 39.39], [-1.46, -3.57, 39.12], [-6.41, -0.58, 38.46], [-3.12, -1.31, 38.11], [-0.98, -1.82, 37.18], [-5.95, -2.54, 36.83], [-3.32, -3.14, 36.17], [-7.44, -0.34, 35.89], [-4.82, -0.93, 35.25], [-1.57, -1.65, 34.83], [-7.71, -2.16, 33.9], [-4.3, -2.91, 33.54], [-1.65, -3.52, 32.89], [-5.84, -0.71, 32.71], [-3.28, -1.28, 32.02], [-7.88, -2.12, 31.57], [-5.18, -4.59, 43.71], [-1.51, -5.46, 43.27], [-7.22, -6.01, 42.6], [-3.83, -6.77, 42.42], [-9.45, -7.4, 41.77], [-5.36, -4.55, 41.38], [-3.21, -5.05, 40.46], [-8.23, -5.77, 40.04], [-5.61, -6.37, 39.39], [-2.15, -7.16, 39.12], [-7.1, -4.17, 38.46], [-3.81, -4.89, 38.11], [-1.67, -5.4, 37.18], [-6.64, -6.12, 36.83], [-4.01, -6.73, 36.16], [-8.13, -3.92, 35.9], [-5.51, -4.52, 35.25], [-2.26, -5.25, 34.83], [-8.38, -5.75, 33.93], [-4.98, -6.49, 33.5], [-2.34, -7.11, 32.87], [-6.52, -4.28, 32.7], [-3.96, -4.82, 32.0], [-8.59, -5.68, 31.63], [-5.87, -8.17, 43.71], [-2.2, -9.05, 43.27], [-7.91, -9.59, 42.6], [-4.52, -10.36, 42.42], [-8.07, -0.23, 41.77], [-6.05, -8.13, 41.38], [-3.9, -8.64, 40.46], [-8.92, -9.36, 40.04], [-6.3, -9.95, 39.39], [-2.84, -10.74, 39.12], [-7.79, -7.75, 38.46], [-4.5, -8.48, 38.11], [-2.36, -8.99, 37.18], [-7.33, -9.71, 36.83], [-4.7, -10.31, 36.17], [-8.82, -7.51, 35.9], [-6.2, -8.1, 35.24], [-2.95, -8.83, 34.82], [-9.08, -9.33, 33.91], [-5.67, -10.06, 33.51], [-3.03, -10.69, 32.86], [-7.22, -7.86, 32.71], [-4.67, -8.42, 31.97], [-9.26, -9.3, 31.58]], "relaxed_positions_A": [[-8.31, -7.19, 6.69], [-2.06, -8.36, 8.75], [-8.29, -4.79, 8.71], [-6.19, -5.97, 10.13], [-2.1, -5.99, 10.19], [-8.26, -7.16, 11.61], [-4.16, -7.18, 11.61], [-8.28, -4.78, 13.9], [-2.07, -8.36, 13.9], [-2.07, -5.97, 16.21], [-6.21, -5.97, 16.21], [-4.14, -7.17, 17.72], [-8.28, -7.17, 17.72], [-8.28, -4.78, 19.23], [-2.07, -8.36, 19.23], [-6.21, -5.97, 21.54], [-2.07, -5.97, 21.54], [-8.29, -7.17, 23.78], [-6.19, -3.58, 23.8], [-2.09, -8.37, 25.33], [-8.26, -4.77, 25.29], [-6.21, -5.99, 26.74], [-2.05, -5.96, 26.79], [-8.21, -7.22, 28.78], [-4.17, -0.02, 6.69], [-6.2, -1.19, 8.75], [-6.23, -8.37, 8.71], [-4.12, -9.55, 10.13], [-8.3, -9.57, 10.19], [-6.19, -10.74, 11.61], [-0.02, -0.01, 11.61], [-6.21, -8.36, 13.9], [-6.21, -1.19, 13.9], [-8.28, -9.56, 16.21], [-4.14, -9.56, 16.21], [-8.28, 0.0, 17.72], [-4.14, 0.0, 17.72], [-6.21, -8.36, 19.23], [-6.21, -1.19, 19.23], [-4.14, -9.56, 21.54], [-8.28, -9.56, 21.54], [-4.15, -0.02, 23.79], [-4.12, -7.15, 23.79], [-6.23, -1.22, 25.35], [-6.19, -8.36, 25.26], [-4.16, -9.56, 26.75], [-8.26, -9.56, 26.76], [-6.19, -10.66, 28.91], [-2.1, -3.6, 6.69], [-4.13, -4.77, 8.75], [-2.09, -1.2, 8.71], [-8.26, -2.38, 10.13], [-4.16, -2.4, 10.19], [-2.06, -3.57, 11.61], [-6.23, -3.59, 11.61], [-2.07, -1.19, 13.9], [-4.14, -4.78, 13.9], [-4.14, -2.39, 16.21], [-8.28, -2.39, 16.21], [-6.21, -3.58, 17.72], [-2.07, -3.58, 17.72], [-2.07, -1.19, 19.23], [-4.14, -4.78, 19.23], [-8.28, -2.39, 21.54], [-4.14, -2.39, 21.54], [-2.08, -3.59, 23.79], [-10.33, -10.75, 23.8], [-4.15, -4.78, 25.35], [-2.06, -1.19, 25.31], [-8.3, -2.41, 26.79], [-4.12, -2.37, 26.8], [-2.12, -3.59, 28.94], [-4.47, -1.01, 43.79], [-0.8, -1.88, 43.35], [-6.51, -2.43, 42.68], [-3.12, -3.19, 42.51], [-8.74, -3.82, 41.85], [-4.65, -0.97, 41.46], [-2.5, -1.47, 40.54], [-7.52, -2.19, 40.12], [-4.9, -2.79, 39.48], [-1.44, -3.58, 39.2], [-6.39, -0.59, 38.54], [-3.1, -1.31, 38.19], [-0.96, -1.82, 37.26], [-5.93, -2.54, 36.88], [-3.31, -3.14, 36.25], [-7.44, -0.35, 35.95], [-4.81, -0.94, 35.3], [-1.57, -1.65, 34.9], [-7.73, -2.15, 33.97], [-4.3, -2.9, 33.59], [-1.65, -3.51, 32.95], [-5.85, -0.71, 32.79], [-3.28, -1.29, 32.08], [-7.9, -2.11, 31.64], [-5.16, -4.59, 43.79], [-1.49, -5.47, 43.35], [-7.2, -6.01, 42.68], [-3.81, -6.78, 42.51], [-9.43, -7.4, 41.85], [-5.34, -4.55, 41.46], [-3.19, -5.06, 40.54], [-8.21, -5.78, 40.12], [-5.59, -6.37, 39.48], [-2.13, -7.16, 39.2], [-7.08, -4.17, 38.54], [-3.79, -4.9, 38.19], [-1.65, -5.41, 37.26], [-6.63, -6.13, 36.88], [-4.0, -6.72, 36.25], [-8.13, -3.93, 35.96], [-5.5, -4.53, 35.3], [-2.27, -5.24, 34.9], [-8.41, -5.73, 33.99], [-4.99, -6.48, 33.56], [-2.34, -7.1, 32.93], [-6.53, -4.28, 32.78], [-3.97, -4.84, 32.05], [-8.61, -5.67, 31.7], [-5.85, -8.17, 43.79], [-2.18, -9.05, 43.35], [-7.89, -9.6, 42.68], [-4.5, -10.36, 42.51], [-8.05, -0.23, 41.85], [-6.03, -8.14, 41.46], [-3.88, -8.64, 40.54], [-8.9, -9.36, 40.12], [-6.28, -9.96, 39.48], [-2.82, -10.74, 39.2], [-7.77, -7.76, 38.54], [-4.48, -8.48, 38.19], [-2.34, -8.99, 37.26], [-7.31, -9.71, 36.88], [-4.69, -10.3, 36.25], [-8.82, -7.52, 35.95], [-6.19, -8.11, 35.29], [-2.96, -8.82, 34.89], [-9.11, -9.32, 33.97], [-5.68, -10.06, 33.57], [-3.03, -10.68, 32.92], [-7.23, -7.87, 32.79], [-4.68, -8.43, 32.02], [-9.29, -9.3, 31.65]], "largest_force_eV_per_A": 0.012}, "notes_on_the_results": {"warnings": ["RbSmS₂'s bare levels, and so the dipole, are those of its partly filled plane, and may be far from a real surface's. So may the line-up, where the crystals hardly bond.", "The Fermi level has reached r²SCAN's own valence band, whose carriers hold it back, so the barriers are less sure. The edges are read just behind the relaxed atoms."]}, "run_times": ["structure search with the learned potential PET-MAD and D3 (144 atoms): 195 s on 16 vCPUs (AMD EPYC).", "r²SCAN+rVV10 potentials and edges of a bulk crystal in our DFT code (4 atoms): 11 s on 16 vCPUs (AMD EPYC).", "HSE06 band edges of a bulk crystal in our DFT code (4 atoms): 29 s on 16 vCPUs (AMD EPYC).", "r²SCAN+rVV10 relaxation of a slab in our DFT code, 3 runs (72 to 144 atoms): 58 to 323 s each on 16 vCPUs (AMD EPYC).", "r²SCAN+rVV10 single point of a slab in our DFT code, 3 runs (72 to 144 atoms): 126 to 739 s each on 16 vCPUs (AMD EPYC, Intel Xeon)."]}